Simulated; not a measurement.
{"formula": "Zr6ZnS2", "space_group": "Pnnm", "property": "Bader charges", "method": {"name": "r²SCAN, with Bader's analysis of the density", "program": "our DFT code", "known_error": "In our tests on over 100 crystals, our DFT code's and VASP's mean charges of an element differed by 0.01 e in the median, and by about 0.3 e at most, in perchlorates, where our DFT code's match a calculation with all the electrons."}, "notes": ["Sites are numbered by element in the order of the structure's list, and are given only where an element's atoms differ by 0.05 e or more.", "A Bader charge is not an oxidation state: in a salt it's usually smaller, and in an alloy it also counts how the atoms share the space.", "Our own script averages the atoms' charges, and gives any maximum of the density on a bond between two like atoms of a non-metal or metalloid to those atoms.", "Electrons between the atoms, as in an electride, count as an atom's unless the density has a maximum there."], "structure": {"cell": {"a": 12.641, "b": 15.407, "c": 3.603}, "sites": [["Zr", "4g", 0.0223, 0.1058, 0], ["Zr", "4g", 0.0847, 0.5753, 0], ["Zr", "4g", 0.3153, 0.7143, 0], ["Zr", "4g", 0.3412, 0.4732, 0], ["Zr", "4g", 0.3845, 0.9142, 0], ["Zr", "4g", 0.4067, 0.2486, 0], ["Zn", "4g", 0.2532, 0.0917, 0], ["S", "4g", 0.0566, 0.2878, 0], ["S", "4g", 0.189, 0.8491, 0]], "relaxed_in": "r²SCAN", "starting_structure": "a guess, made by putting other elements into another crystal's structure, and relaxing or resizing it with learned potentials"}, "values": {"mean_charges_e": {"Zr": 0.83, "Zn": -1.68, "S": -1.66}, "charges_of_unlike_sites_e": {"Zr1": 0.52, "Zr2": 0.55, "Zr3": 1.17, "Zr4": 0.98, "Zr5": 0.79, "Zr6": 0.98}, "mean_basin_volumes_Å3": {"Zr": 18.5, "Zn": 22.2, "S": 21.1}}, "ground_state": {"method": "r²SCAN", "program": "our DFT code", "energy_above_hull_meV_per_atom": 0, "magnetic_order": "none"}, "run_times": {"this_property": ["Our DFT code, r²SCAN single point with Bader charges (36 atoms, 132 k-points): 1.8 min on 16 vCPUs (Intel Xeon)."]}}